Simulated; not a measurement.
{"material": "Pm-3m BaZrO₃(100) on I-4 InPS₄(100)", "family": "junctions of semiconductors and insulators", "design": {"substrate": "InPS4", "film": "BaZrO3", "fit": 1}, "method": "One abrupt interface between two stoichiometric slabs in vacuum, at 0 K, with the film strained to the substrate. Indices are on the axes of each space group's standard setting. Each crystal was relaxed beforehand in r²SCAN+rVV10 in VASP. The learned potential PET-MAD ranked its faces and endings, and with D3 chose the arrangement, and but for magnetic metals and some other magnets set the film's thinning and inner displacements and each slab's far face, which DFT holds as they are. r²SCAN+rVV10 in our DFT code (PAW, 480 eV, dipole correction) relaxed up to 6 Å on each side of the interface, and the same atoms of each slab alone, for up to three pairs of endings. The values are those of the pair with the highest work of separation less the cost of its two cuts, which is the potential's less what the bare slabs gain in DFT. Band edges are those of the unstrained bulk crystals in HSE06, plus any spin–orbit shift from r²SCAN in VASP, lined up by the atoms' potentials in each slab's middle, and followed to the interface along any field there.", "check_against_measurements": {"summary": "The valence offsets were compared with published measurements on 103 pairs, whatever face was measured, and the conduction offsets on 40, many of them derived from measured gaps. They were 0.91 and 0.93 eV off (root mean square). Half of the valence offsets were within 0.38 eV, but 19 missed by over 1 eV, and the worst by 3.9 eV. Sorted afterwards, those with a face that is said to be made neutral by a partly filled plane, or with a warning of a field, did no better than predicting no change, and those with a gap of over 6 eV were about 1.2 eV off. The work and the dipole are unchecked. About a fifth of the library was added after this comparison: most of its magnets, ordered alloys and semimetals, every crystal of over 24 atoms, and those with Pr, Nd or a noble gas.", "properties": {"valence offset": {"bar": "missed, with a mean error in a change of 0.92 eV, against a bar of 0.35 and 1.76 for predicting no change", "least_change_taken_as_resolved": "0.95 eV"}, "conduction offset": {"bar": "missed, with a mean error in a change of 0.70 eV, against a bar of 0.35 and 1.42 for predicting no change", "least_change_taken_as_resolved": "0.95 eV"}}}, "known_limit": "Our DFT code often warns that a k-mesh, which is shifted off Γ, lacks the crystal's symmetry. For 107 bulk crystals with that warning, the HSE06 gaps were within 0.1 eV of VASP's. Its effect on the slabs is untested.", "warnings": ["Nothing tests how far the two crystals would react in time, or whether this interface could be grown. Other faces, endings or oxygen contents can give very different values."], "caution": "Some of these results are doubtful; see the notes after them.", "substrate": {"formula": "InPS4", "space_group": "I-4", "lattice_lengths_A": [5.637, 5.637, 9.058], "face": "(100)", "cells_in_the_ending": 1, "outer_planes_before_relaxing": "S₂, InP at 1.3 Å, S₂ at 2.6 Å, S₂ at 2.9 Å (the cut goes through a plane of S₃, and leaves it partly filled, with S₂)", "on_the_relaxed_bare_face": "each element's outermost atom lies at a depth of 0.0 Å for S, 1.2 Å for P and 2.0 Å for In", "hse06_gap_eV": 3.47, "r2scan_rvv10_gap_without_spin_orbit_coupling_eV": 2.81, "spin_orbit_coupling_included": true, "bare_ionisation_energy_eV": 7.36, "bare_electron_affinity_eV": 3.9}, "film": {"formula": "BaZrO3", "space_group": "Pm-3m", "lattice_lengths_A": [4.195, 4.195, 4.195], "face": "(100)", "cells_in_the_ending": 1, "outer_planes_before_relaxing": "BaO, ZrO₂ at 2.1 Å", "on_the_relaxed_bare_face": "each element's outermost atom lies at a depth of 0.0 Å for O, 0.1 Å for Ba and 2.1 Å for Zr", "note": "The lattice lengths are the unstrained crystal's, and the bare levels the strained film's.", "hse06_gap_eV": 4.68, "r2scan_rvv10_gap_without_spin_orbit_coupling_eV": 3.74, "spin_orbit_coupling_included": true, "bare_ionisation_energy_eV": 4.57, "bare_electron_affinity_eV": -0.11}, "fit": "6 cells of BaZrO₃(100) on 2 of InPS₄(100), with [011] along [010], in 102.1 Å² and 234 atoms; the film is strained by +1.8% and −5.0% in the plane and +1.1% along its normal", "values": {"valence_offset_eV": 2.02, "conduction_offset_eV": 3.23, "work_of_separation_J_per_m2": 0.24, "shortest_distance_across_A": 2.97, "interface_dipole_eV": -0.77, "alignment": "staggered (type II), with the lower conduction edge in InPS₄ and the higher valence edge in BaZrO₃"}, "standard_errors": {"work_of_separation_J_per_m2": 0.01, "valence_offset_eV": 0.57, "conduction_offset_eV": 0.57, "interface_dipole_eV": 0.31, "shortest_distance_across_A": 0.03}, "definitions": {"valence_offset_eV": "The film's valence edge less the substrate's.", "conduction_offset_eV": "The film's conduction edge less the substrate's.", "work_of_separation_J_per_m2": "The energy to part the interface into two relaxed slabs, with the film still strained.", "shortest_distance_across_A": "The shortest distance between an atom of the substrate and one of the film.", "interface_dipole_eV": "How far joining raises the film's levels against the substrate's, from where a common vacuum level puts them.", "standard_errors": "Rough allowances for tied endings, a field in a slab, charge in r²SCAN's bands or a semimetal's gap on the k-mesh. They aren't statistical, and leave out the method's own error."}, "search": ["the learned potential PET-MAD, with D3's dispersion, relaxed 32 placings of 2 pairs of endings, and has a work of separation of 0.50 J/m² for this one", "InPS₄ ends, before relaxing and in one cell of its face, in S₂, InP at 1.3 Å, S₂ at 2.6 Å, S₂ at 2.9 Å (the cut goes through a plane of S₃, and leaves it partly filled, with S₂)", "BaZrO₃ ends, before relaxing and in one cell of its face, in BaO, ZrO₂ at 2.1 Å"], "other_endings": ["in the same DFT with BaZrO₃ ending in ZrO₂, BaO at 2.1 Å, which ranks 0.01 J/m² behind: valence offset +0.89 eV, conduction offset +2.10 eV, dipole −0.15 eV and work of separation 0.26 J/m², with a bare ionisation energy of 6.32 eV for BaZrO₃ and Zr–S nearest across (its joined cell's furthest atom, of In, moved 1.11 Å)", "another pair of endings ties with the first, in this ranking or in the potential's alone, so its values could have come first"], "bonding": "shortest distance across 2.97 Å (O–S, the film's atom first); contacts within 1.17 times their covalent radii and 0.7 Å of both atoms' shortest: Ba–S 5.9 per nm² at 3.41–3.69 Å", "structure": {"cell_A": [[5.637, 0.0, 0.0], [0.0, 18.116, 0.0], [0.0, 0.0, 56.0]], "symbols": "S S In P S S S S In P S S S S In P S S S S In P S S S S In P S S S S In P S S S S In P S S S S In P S S S S In P S S S S In P S S S S In P S S S S In P S S S S In P S S S S In P S S Zr O O Ba O Zr O O Ba O Zr O O Ba O Zr O O Ba O Zr O O Ba O Zr O O Ba O Zr O O Ba O Zr O O Ba O Zr O O Ba O Zr O O Ba O Zr O O Ba O Zr O O Ba O Zr O O Ba O Zr O O Ba O Zr O O Ba O Zr O O Ba O Zr O O Ba O Zr O O Ba O Zr O O Ba O Zr O O Ba O Zr O O Ba O Zr O O Ba O Zr O O Ba O Zr O O Ba O Zr O O Ba O Zr O O Ba O Zr O O Ba O Zr O O Ba O Zr O O Ba O Zr O O Ba O", "substrate_atoms": 84, "positions_from_the_learned_potential_A": [[3.79, 7.94, 7.33], [1.34, 5.67, 7.48], [5.18, 17.26, 9.33], [2.59, 6.72, 8.48], [4.07, 5.72, 9.64], [1.82, 7.91, 10.04], [1.07, 3.35, 10.14], [4.23, 1.2, 10.4], [2.82, 4.53, 11.48], [5.63, 2.24, 11.48], [1.33, 1.14, 12.56], [4.55, 3.34, 12.84], [3.91, 7.87, 12.96], [1.47, 5.71, 13.22], [0.0, 0.0, 14.31], [2.82, 6.79, 14.31], [4.17, 5.71, 15.4], [1.73, 7.87, 15.66], [1.09, 3.34, 15.78], [4.29, 1.18, 16.03], [2.82, 4.53, 17.13], [0.0, 2.26, 17.13], [1.35, 1.18, 18.22], [4.55, 3.34, 18.47], [3.91, 7.87, 18.6], [1.47, 5.71, 18.85], [0.0, 0.0, 19.94], [2.82, 6.79, 19.94], [4.17, 5.71, 21.03], [1.74, 7.9, 21.3], [1.04, 3.43, 21.43], [4.32, 1.17, 21.7], [2.86, 4.49, 22.73], [0.01, 2.28, 22.76], [1.45, 1.29, 23.84], [4.55, 3.33, 24.15], [3.82, 7.84, 24.32], [1.54, 5.67, 24.61], [0.54, 17.28, 24.76], [3.0, 6.62, 25.8], [4.17, 5.44, 26.81], [1.76, 7.87, 26.92], [3.79, 17.0, 7.33], [1.34, 14.73, 7.48], [5.18, 8.21, 9.33], [2.59, 15.78, 8.48], [4.07, 14.78, 9.64], [1.82, 16.97, 10.04], [1.07, 12.41, 10.14], [4.23, 10.26, 10.4], [2.82, 13.59, 11.48], [5.63, 11.3, 11.48], [1.33, 10.2, 12.56], [4.55, 12.4, 12.84], [3.91, 16.93, 12.96], [1.47, 14.77, 13.22], [0.0, 9.06, 14.31], [2.82, 15.85, 14.31], [4.17, 14.77, 15.4], [1.73, 16.93, 15.66], [1.09, 12.4, 15.78], [4.29, 10.24, 16.03], [2.82, 13.59, 17.13], [0.0, 11.32, 17.13], [1.35, 10.24, 18.22], [4.55, 12.4, 18.47], [3.91, 16.93, 18.6], [1.47, 14.77, 18.85], [0.0, 9.06, 19.94], [2.82, 15.85, 19.94], [4.17, 14.77, 21.03], [1.73, 16.95, 21.3], [1.07, 12.46, 21.51], [4.36, 10.17, 21.81], [2.88, 13.6, 22.78], [0.03, 11.32, 22.85], [1.46, 10.33, 23.95], [4.57, 12.41, 24.2], [3.9, 16.98, 24.05], [1.67, 14.79, 24.72], [0.54, 8.18, 24.74], [3.16, 15.95, 25.69], [4.49, 15.1, 26.82], [2.01, 17.29, 26.77], [2.81, 12.77, 48.64], [1.4, 11.25, 48.67], [1.4, 14.27, 48.67], [5.63, 12.77, 46.69], [2.81, 12.77, 46.63], [2.81, 12.77, 44.49], [1.4, 11.25, 44.5], [1.4, 14.28, 44.5], [5.63, 12.77, 42.4], [2.81, 12.77, 42.4], [2.81, 12.77, 40.28], [1.4, 11.26, 40.28], [1.4, 14.28, 40.28], [5.63, 12.77, 38.16], [2.81, 12.77, 38.16], [2.81, 12.77, 36.04], [1.4, 11.26, 36.04], [1.4, 14.28, 36.04], [5.63, 12.77, 33.93], [2.81, 12.72, 33.95], [2.79, 12.76, 31.75], [1.13, 11.5, 31.74], [1.63, 14.5, 31.88], [5.59, 12.85, 29.7], [2.8, 12.87, 29.72], [2.81, 0.69, 48.64], [1.4, 17.29, 48.67], [1.4, 2.2, 48.67], [5.63, 0.69, 46.69], [2.81, 0.69, 46.63], [2.81, 0.69, 44.49], [1.4, 17.29, 44.5], [1.4, 2.2, 44.5], [5.63, 0.69, 42.4], [2.81, 0.69, 42.4], [2.81, 0.69, 40.28], [1.4, 17.3, 40.28], [1.4, 2.2, 40.28], [5.63, 0.69, 38.16], [2.81, 0.69, 38.16], [2.81, 0.69, 36.04], [1.4, 17.3, 36.04], [1.4, 2.2, 36.04], [5.63, 0.69, 33.92], [2.81, 0.65, 33.94], [2.8, 0.7, 31.72], [1.14, 17.55, 31.71], [1.66, 2.46, 31.85], [5.6, 0.75, 29.67], [2.82, 0.9, 29.7], [5.63, 15.79, 48.64], [4.22, 14.27, 48.67], [4.22, 17.29, 48.67], [2.81, 15.79, 46.69], [5.63, 15.79, 46.63], [5.63, 15.79, 44.49], [4.22, 14.27, 44.5], [4.22, 17.3, 44.5], [2.81, 15.79, 42.4], [5.63, 15.79, 42.4], [5.63, 15.79, 40.28], [4.22, 14.28, 40.28], [4.22, 17.3, 40.28], [2.81, 15.79, 38.16], [5.63, 15.79, 38.16], [5.63, 15.79, 36.04], [4.22, 14.28, 36.04], [4.22, 17.3, 36.04], [2.81, 15.8, 33.92], [5.62, 15.83, 33.94], [5.62, 15.79, 31.74], [4.45, 14.03, 31.84], [3.96, 17.05, 31.71], [2.79, 15.67, 29.67], [0.04, 15.59, 29.74], [2.81, 6.73, 48.64], [1.4, 5.22, 48.67], [1.4, 8.24, 48.67], [5.63, 6.73, 46.69], [2.81, 6.73, 46.63], [2.81, 6.73, 44.49], [1.4, 5.22, 44.5], [1.4, 8.24, 44.5], [5.63, 6.73, 42.4], [2.81, 6.73, 42.4], [2.81, 6.73, 40.28], [1.4, 5.22, 40.28], [1.4, 8.24, 40.28], [5.63, 6.73, 38.16], [2.81, 6.73, 38.16], [2.81, 6.73, 36.04], [1.4, 5.22, 36.04], [1.4, 8.24, 36.04], [5.63, 6.73, 33.92], [2.8, 6.69, 33.95], [2.8, 6.73, 31.74], [1.13, 5.46, 31.71], [1.65, 8.49, 31.86], [5.59, 6.81, 29.65], [2.82, 6.9, 29.74], [5.63, 3.71, 48.64], [4.22, 2.2, 48.67], [4.22, 5.22, 48.67], [2.81, 3.71, 46.69], [5.63, 3.71, 46.63], [5.63, 3.71, 44.49], [4.22, 2.2, 44.5], [4.22, 5.22, 44.5], [2.81, 3.71, 42.4], [5.63, 3.71, 42.4], [5.63, 3.71, 40.28], [4.22, 2.2, 40.28], [4.22, 5.22, 40.28], [2.81, 3.71, 38.16], [5.63, 3.71, 38.16], [5.63, 3.71, 36.04], [4.22, 2.2, 36.04], [4.22, 5.22, 36.04], [2.81, 3.72, 33.93], [5.62, 3.74, 33.94], [5.62, 3.7, 31.72], [4.49, 1.93, 31.85], [3.95, 4.96, 31.72], [2.8, 3.68, 29.65], [5.63, 3.52, 29.7], [5.63, 9.75, 48.64], [4.22, 8.24, 48.67], [4.22, 11.26, 48.67], [2.81, 9.75, 46.69], [5.63, 9.75, 46.63], [5.63, 9.75, 44.49], [4.22, 8.24, 44.5], [4.22, 11.26, 44.5], [2.81, 9.75, 42.4], [5.63, 9.75, 42.4], [5.63, 9.75, 40.28], [4.22, 8.24, 40.28], [4.22, 11.26, 40.28], [2.81, 9.75, 38.16], [5.63, 9.75, 38.16], [5.63, 9.75, 36.04], [4.22, 8.24, 36.04], [4.22, 11.26, 36.04], [2.81, 9.76, 33.93], [5.62, 9.78, 33.94], [5.61, 9.74, 31.74], [4.47, 7.99, 31.86], [3.95, 11.0, 31.75], [2.78, 9.68, 29.71], [5.62, 9.62, 29.71]], "relaxed_positions_A": [[3.79, 7.94, 7.33], [1.34, 5.67, 7.48], [5.18, 17.26, 9.33], [2.59, 6.72, 8.48], [4.07, 5.72, 9.64], [1.82, 7.91, 10.04], [1.07, 3.35, 10.14], [4.23, 1.2, 10.4], [2.82, 4.53, 11.48], [5.63, 2.24, 11.48], [1.33, 1.14, 12.56], [4.55, 3.34, 12.84], [3.91, 7.87, 12.96], [1.47, 5.71, 13.22], [0.0, 0.0, 14.31], [2.82, 6.79, 14.31], [4.17, 5.71, 15.4], [1.73, 7.87, 15.66], [1.09, 3.34, 15.78], [4.29, 1.18, 16.03], [2.82, 4.53, 17.13], [0.0, 2.26, 17.13], [1.35, 1.18, 18.22], [4.55, 3.34, 18.47], [3.91, 7.87, 18.6], [1.47, 5.71, 18.85], [0.0, 0.0, 19.94], [2.82, 6.79, 19.94], [4.17, 5.71, 21.03], [1.74, 7.9, 21.29], [1.06, 3.45, 21.41], [4.29, 1.22, 21.62], [2.83, 4.53, 22.8], [0.02, 2.28, 22.74], [1.4, 1.22, 23.79], [4.56, 3.33, 24.12], [3.82, 7.87, 24.36], [1.53, 5.66, 24.64], [0.47, 17.22, 24.87], [3.02, 6.6, 25.84], [4.24, 5.42, 26.78], [1.79, 7.79, 27.05], [3.79, 17.0, 7.33], [1.34, 14.73, 7.48], [5.18, 8.21, 9.33], [2.59, 15.78, 8.48], [4.07, 14.78, 9.64], [1.82, 16.97, 10.04], [1.07, 12.41, 10.14], [4.23, 10.26, 10.4], [2.82, 13.59, 11.48], [5.63, 11.3, 11.48], [1.33, 10.2, 12.56], [4.55, 12.4, 12.84], [3.91, 16.93, 12.96], [1.47, 14.77, 13.22], [0.0, 9.06, 14.31], [2.82, 15.85, 14.31], [4.17, 14.77, 15.4], [1.73, 16.93, 15.66], [1.09, 12.4, 15.78], [4.29, 10.24, 16.03], [2.82, 13.59, 17.13], [0.0, 11.32, 17.13], [1.35, 10.24, 18.22], [4.55, 12.4, 18.47], [3.91, 16.93, 18.6], [1.47, 14.77, 18.85], [0.0, 9.06, 19.94], [2.82, 15.85, 19.94], [4.17, 14.77, 21.03], [1.73, 16.94, 21.29], [1.1, 12.47, 21.49], [4.34, 10.22, 21.74], [2.86, 13.63, 22.83], [0.04, 11.32, 22.83], [1.43, 10.27, 23.91], [4.58, 12.42, 24.18], [3.87, 17.01, 23.99], [1.68, 14.77, 24.75], [0.49, 8.2, 24.99], [3.18, 16.0, 25.68], [4.56, 15.24, 26.82], [2.04, 17.33, 26.77], [2.8, 12.76, 48.61], [1.4, 11.25, 48.65], [1.4, 14.27, 48.64], [5.62, 12.76, 46.67], [2.81, 12.76, 46.6], [2.8, 12.76, 44.47], [1.4, 11.25, 44.48], [1.4, 14.27, 44.47], [5.62, 12.76, 42.37], [2.8, 12.76, 42.37], [2.8, 12.76, 40.25], [1.39, 11.25, 40.25], [1.39, 14.27, 40.25], [5.62, 12.76, 38.13], [2.8, 12.76, 38.13], [2.8, 12.76, 36.01], [1.39, 11.25, 36.01], [1.39, 14.27, 36.01], [5.62, 12.76, 33.92], [2.8, 12.73, 33.9], [2.8, 12.76, 31.74], [1.16, 11.47, 31.72], [1.62, 14.49, 31.83], [5.61, 12.81, 29.72], [2.79, 12.84, 29.69], [2.8, 0.68, 48.61], [1.4, 17.29, 48.65], [1.4, 2.19, 48.64], [5.62, 0.69, 46.67], [2.81, 0.68, 46.6], [2.8, 0.68, 44.47], [1.4, 17.29, 44.48], [1.4, 2.19, 44.47], [5.62, 0.68, 42.37], [2.8, 0.68, 42.37], [2.8, 0.68, 40.25], [1.39, 17.29, 40.25], [1.39, 2.19, 40.25], [5.62, 0.68, 38.13], [2.8, 0.68, 38.13], [2.8, 0.68, 36.01], [1.39, 17.29, 36.01], [1.39, 2.19, 36.01], [5.62, 0.68, 33.92], [2.8, 0.66, 33.89], [2.8, 0.69, 31.72], [1.16, 17.52, 31.72], [1.63, 2.43, 31.79], [5.6, 0.73, 29.73], [2.8, 0.82, 29.67], [5.62, 15.78, 48.61], [4.22, 14.27, 48.65], [4.21, 17.29, 48.64], [2.8, 15.78, 46.67], [5.62, 15.78, 46.6], [5.62, 15.78, 44.47], [4.22, 14.27, 44.48], [4.21, 17.29, 44.47], [2.8, 15.78, 42.37], [5.62, 15.78, 42.37], [5.62, 15.78, 40.25], [4.21, 14.27, 40.25], [4.21, 17.29, 40.25], [2.8, 15.78, 38.13], [5.62, 15.78, 38.13], [5.62, 15.78, 36.01], [4.21, 14.27, 36.01], [4.21, 17.29, 36.01], [2.81, 15.79, 33.92], [5.62, 15.81, 33.9], [5.62, 15.78, 31.73], [4.44, 14.05, 31.79], [3.99, 17.07, 31.7], [2.79, 15.7, 29.73], [0.03, 15.64, 29.69], [2.8, 6.72, 48.61], [1.4, 5.21, 48.65], [1.4, 8.23, 48.64], [5.62, 6.72, 46.67], [2.81, 6.72, 46.6], [2.8, 6.72, 44.47], [1.4, 5.21, 44.48], [1.4, 8.23, 44.47], [5.62, 6.72, 42.37], [2.8, 6.72, 42.37], [2.8, 6.72, 40.25], [1.39, 5.21, 40.25], [1.39, 8.23, 40.25], [5.62, 6.72, 38.13], [2.8, 6.72, 38.13], [2.8, 6.72, 36.01], [1.39, 5.21, 36.01], [1.39, 8.23, 36.01], [5.62, 6.72, 33.92], [2.8, 6.69, 33.89], [2.79, 6.73, 31.74], [1.16, 5.44, 31.72], [1.62, 8.47, 31.81], [5.58, 6.75, 29.72], [2.79, 6.86, 29.68], [5.62, 3.7, 48.61], [4.22, 2.19, 48.65], [4.21, 5.21, 48.64], [2.8, 3.7, 46.67], [5.62, 3.7, 46.6], [5.62, 3.7, 44.47], [4.22, 2.19, 44.48], [4.21, 5.21, 44.47], [2.8, 3.7, 42.37], [5.62, 3.7, 42.37], [5.62, 3.7, 40.25], [4.21, 2.19, 40.25], [4.21, 5.21, 40.25], [2.8, 3.7, 38.13], [5.62, 3.7, 38.13], [5.62, 3.7, 36.01], [4.21, 2.19, 36.01], [4.21, 5.21, 36.01], [2.81, 3.7, 33.91], [5.61, 3.73, 33.89], [5.62, 3.7, 31.72], [4.45, 1.96, 31.8], [3.98, 5.0, 31.69], [2.79, 3.66, 29.68], [5.63, 3.59, 29.67], [5.62, 9.74, 48.61], [4.22, 8.23, 48.65], [4.21, 11.25, 48.64], [2.8, 9.74, 46.67], [5.62, 9.74, 46.6], [5.62, 9.74, 44.47], [4.22, 8.23, 44.48], [4.21, 11.25, 44.47], [2.8, 9.74, 42.37], [5.62, 9.74, 42.37], [5.62, 9.74, 40.25], [4.21, 8.23, 40.25], [4.21, 11.25, 40.25], [2.8, 9.74, 38.13], [5.62, 9.74, 38.13], [5.62, 9.74, 36.01], [4.21, 8.23, 36.01], [4.21, 11.25, 36.01], [2.81, 9.75, 33.93], [5.62, 9.76, 33.89], [5.62, 9.74, 31.73], [4.44, 8.01, 31.8], [3.98, 11.03, 31.74], [2.79, 9.73, 29.74], [5.62, 9.64, 29.67]], "largest_force_eV_per_A": 0.078}, "notes_on_the_results": {"warnings": ["InPS₄'s bare levels, and so the dipole, are those of its partly filled plane, and may be far from a real surface's. So may the line-up, where the crystals hardly bond.", "The slab of BaZrO₃ carries a field, by which its levels are put 0.34 eV higher at the interface than in its middle. The values are less sure for that.", "The joined cell has rearranged, moving an atom of In in InPS₄ by 1.2 Å, and another search could end elsewhere."]}, "run_times": ["structure search with the learned potential PET-MAD and D3 (234 atoms): 767 s on 16 vCPUs (AMD EPYC).", "r²SCAN+rVV10 potentials and edges of a bulk crystal in our DFT code, 2 runs (5 to 6 atoms): 5 to 9 s each on 16 vCPUs (AMD EPYC).", "HSE06 band edges of a bulk crystal in our DFT code, 2 runs (5 to 6 atoms): 5 to 31 s each on 16 vCPUs (AMD EPYC, Intel Xeon).", "r²SCAN+rVV10 relaxation of a slab in our DFT code, 6 runs (84 to 234 atoms): 94 to 3,760 s each on 16 vCPUs (AMD EPYC).", "r²SCAN+rVV10 single point of a slab in our DFT code, 5 runs (84 to 234 atoms): 53 to 1,047 s each on 16 vCPUs (AMD EPYC)."]}